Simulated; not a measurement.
{"material": "amorphous As₄₁Ge₁₄Se₄₅", "family": "chalcogenide glasses", "design": {"Ge": 14, "As": 41, "Sb": 0, "Si": 0, "Ga": 0, "chalcogens": {"Se": 100}}, "nominal_atomic_percent": {"As": 41, "Ge": 14, "Se": 45.0}, "method": "One small cell of this glass, which a learned potential quenched from the melt. r²SCAN-D3 in the DFT code relaxed the atoms without spin, in a cell whose volume the potential had set, and HSE06 was run on the result. A gap lies between a cell's highest filled and lowest empty levels at Γ. The gap without tail states leaves about four orbitals per hundred atoms out of each band. The formation energy is from the elements' crystals, with no correction. The quench is many orders of magnitude faster than any real melt's, and the glass has no hydrogen or pores, so a deposited film may be denser or lighter. This composition may crystallise or unmix when it is really melted. In tests r²SCAN-D3 lowered the potential's resting cells by 20 to 75 meV/atom, so the potential's structures are approximate.", "check_against_measurements": "None of these values has been checked against measurements.", "atoms_in_the_cell": {"As": 32, "Ge": 11, "Se": 35}, "shows_crystalline_order": false, "formation_energy_ev_per_atom": -0.036, "r2scan_gap_ev": 0.849, "r2scan_gap_without_tail_states_ev": 1.523, "hse06_gap_ev": 1.237, "hse06_gap_without_tail_states_ev": 1.993, "relaxation": {"converged": true, "steps": 27, "energy_change_ev": -2.862, "largest_force_left_ev_per_angstrom": 0.047}, "structure_from_the_learned_potential": {"cubic_cell_side_angstrom": 13.229, "positions_angstrom": {"As": [[9.663, 12.155, 3.32], [9.751, 5.479, 9.99], [13.15, 5.005, 2.533], [10.676, 11.906, 7.155], [10.267, 9.334, 1.633], [7.352, 12.345, 2.358], [6.725, 4.814, 5.029], [1.627, 11.089, 1.025], [6.379, 4.963, 8.349], [0.743, 3.594, 8.542], [6.606, 5.399, 10.811], [5.376, 5.481, 3.032], [9.064, 6.063, 2.215], [11.129, 11.723, 1.365], [3.131, 2.838, 8.2], [3.197, 8.003, 1.123], [12.775, 2.544, 2.054], [3.008, 9.404, 4.39], [9.134, 12.764, 8.959], [3.018, 13.112, 5.911], [3.545, 7.337, 10.693], [6.585, 2.511, 8.022], [8.755, 5.135, 7.679], [8.842, 4.279, 3.851], [3.468, 9.887, 12.709], [2.265, 0.469, 8.225], [5.668, 7.819, 6.094], [7.311, 1.647, 2.289], [12.289, 5.103, 4.846], [7.664, 1.352, 4.747], [5.758, 2.622, 5.62], [0.442, 2.765, 10.888]], "Ge": [[12.314, 10.697, 8.534], [10.851, 0.079, 10.676], [4.118, 0.762, 11.074], [11.812, 9.559, 11.573], [1.581, 11.071, 5.586], [0.526, 5.243, 11.508], [9.422, 10.499, 11.813], [12.912, 0.514, 5.055], [11.137, 5.242, 1.164], [2.421, 7.034, 5.025], [4.266, 0.251, 0.899]], "Se": [[4.105, 12.538, 9.222], [2.665, 6.095, 12.667], [8.163, 7.237, 10.444], [8.23, 9.431, 0.354], [8.11, 10.77, 9.823], [4.934, 2.046, 2.318], [11.342, 2.413, 10.46], [9.416, 9.819, 3.831], [12.828, 11.932, 10.628], [10.868, 2.95, 0.62], [12.132, 0.593, 7.299], [9.658, 12.781, 12.824], [1.25, 10.135, 7.742], [1.049, 8.839, 1.771], [4.008, 3.071, 10.427], [6.568, 12.44, 4.636], [0.923, 5.902, 9.223], [0.078, 7.186, 5.465], [11.837, 6.442, 12.425], [2.381, 0.589, 12.718], [12.89, 11.497, 4.267], [1.999, 9.193, 10.951], [3.052, 5.133, 3.681], [3.696, 6.655, 6.97], [5.827, 7.765, 3.618], [4.696, 10.002, 6.003], [11.367, 1.855, 3.874], [8.422, 3.896, 11.246], [5.93, 0.013, 12.436], [10.125, 6.353, 4.465], [5.379, 8.603, 11.619], [1.785, 1.571, 4.757], [3.566, 11.691, 2.344], [11.429, 8.673, 9.351], [8.935, 2.738, 7.551]]}}, "structure_relaxed_by_dft": {"cubic_cell_side_angstrom": 13.229, "positions_angstrom": {"As": [[9.575, 12.234, 3.023], [9.607, 4.563, 11.086], [0.346, 4.873, 2.43], [10.548, 11.474, 7.178], [9.697, 9.413, 1.006], [7.201, 12.583, 2.313], [7.088, 4.965, 5.134], [1.796, 11.131, 0.847], [6.709, 5.212, 8.732], [0.377, 3.282, 8.064], [6.372, 4.983, 11.211], [5.874, 6.189, 3.321], [9.552, 6.25, 2.301], [10.816, 11.739, 0.895], [2.774, 2.69, 7.778], [3.796, 8.422, 0.944], [12.974, 2.459, 1.968], [3.423, 9.631, 4.698], [8.984, 12.672, 8.7], [2.939, 13.04, 5.905], [3.261, 6.991, 10.744], [6.916, 2.809, 8.047], [9.171, 5.35, 8.702], [9.003, 4.221, 3.691], [3.397, 10.158, 12.388], [1.926, 0.346, 8.126], [5.696, 7.972, 6.989], [7.26, 1.91, 2.452], [12.771, 5.03, 4.716], [7.617, 1.394, 4.882], [5.868, 2.897, 5.743], [0.268, 2.269, 10.307]], "Ge": [[12.192, 10.475, 8.742], [10.651, 13.119, 10.516], [3.744, 1.096, 11.089], [12.495, 8.92, 12.043], [1.557, 10.986, 5.596], [0.919, 4.694, 11.081], [8.977, 10.363, 11.398], [12.705, 0.333, 4.867], [11.586, 5.35, 1.066], [2.728, 7.288, 5.16], [4.126, 0.672, 0.939]], "Se": [[3.632, 12.616, 9.499], [3.158, 6.397, 13.099], [8.205, 6.433, 11.801], [7.526, 9.803, 0.076], [7.468, 11.083, 9.628], [4.876, 2.336, 2.462], [11.121, 2.172, 10.108], [9.33, 9.861, 3.343], [12.702, 11.957, 10.584], [11.356, 3.106, 0.309], [11.724, 0.337, 7.024], [9.356, 12.872, 12.587], [1.067, 9.999, 7.714], [1.625, 8.993, 1.942], [3.641, 3.237, 9.985], [6.567, 12.432, 4.643], [0.385, 5.539, 8.828], [0.338, 7.258, 5.246], [12.129, 6.386, 12.234], [2.172, 1.224, 12.902], [12.971, 11.343, 4.083], [1.724, 9.045, 11.043], [3.458, 5.826, 3.41], [3.828, 6.448, 7.089], [6.277, 8.184, 4.552], [4.504, 10.05, 6.851], [11.372, 1.888, 3.679], [7.826, 3.015, 11.442], [5.652, 0.465, 12.354], [10.471, 6.055, 4.559], [5.271, 8.064, 10.572], [1.574, 1.453, 4.831], [3.716, 11.92, 2.156], [11.632, 8.418, 9.751], [9.197, 3.307, 7.397]]}}, "run_times": ["a learned potential's quench at 0.5 K/ps in LAMMPS, 4 melts to a run, 4 runs (400 atoms): 6,891 to 6,949 s each on 4 vCPUs (AMD EPYC).", "a learned potential's quench of 6 small cells in LAMMPS (78 atoms): 164 s on 4 vCPUs (AMD EPYC).", "r²SCAN-D3 relaxation, 6 runs (78 to 79 atoms): 145 to 352 s each on 16 vCPUs (AMD EPYC, Intel Xeon).", "r²SCAN-D3 single point, 6 runs (78 to 79 atoms): 10 to 34 s each on 16 vCPUs (AMD EPYC, Intel Xeon).", "HSE06 single point, 6 runs (78 to 79 atoms): 29 to 44 s each on 16 vCPUs (AMD EPYC)."]}